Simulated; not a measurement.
{"formula": "Ca8P5Br", "space_group": "I-4", "property": "effective masses", "method": {"name": "r²SCAN without spin–orbit coupling or phonons, as the bare bands' conductivity masses, averaged over each edge's carriers at 300 K", "program": "The DFT code and BoltzTraP2 26.3.1", "known_error": "In our tests against HSE06 with spin–orbit coupling, r²SCAN's mean masses were 8% off for the electrons of 12 semiconductors and 13% off for the holes of nine, which were mostly too light."}, "notes": ["A carrier's mass is the harmonic mean over directions.", "The distance to the next band is the least at one k-point, among the states within 0.1 eV of the edge.", "Spin–orbit coupling splits a degenerate valence top, and can make the holes' density-of-states mass lighter.", "Coordinates of k are in the reciprocal axes of the conventional cell.", "The remaining notes are on the crystal's structure and ground state.", "The gap in r²SCAN is typically 20 to 30% too narrow, by our tests."], "structure": {"cell": {"a": 8.803, "c": 8.749}, "sites": [["Ca", "8g", 0.0691, 0.3081, 0.9292], ["Ca", "8g", 0.0736, 0.1671, 0.3085], ["P", "2a", 0, 0, 0], ["P", "8g", 0.1341, 0.248, 0.6194], ["Br", "2c", 0, 0.5, 0.25]], "relaxed_in": "r²SCAN", "starting_structure": "a guess, made by putting other elements into another crystal's structure, and relaxing or resizing it with learned potentials"}, "values": {"electron_mass_mₑ": 1.6, "electron_masses_by_direction_mₑ": {"in the ab plane": 2.1, "along c": 1.1}, "electron_density_of_states_mass_mₑ": 5.2, "effective_density_of_conduction_states_at_300_K_per_cm3": 3e+20, "conduction_bottom_at": "zone-boundary point k = (0.5, 0.5, 0)", "distance_to_the_next_conduction_band_eV": 0.01, "hole_mass_mₑ": 0.79, "hole_masses_by_direction_mₑ": {"in the ab plane": 0.71, "along c": 1.0}, "hole_density_of_states_mass_mₑ": 1.2, "effective_density_of_valence_states_at_300_K_per_cm3": 3.5e+19, "valence_top_at": "Γ", "distance_to_the_next_valence_band_eV": 0.0}, "ground_state": {"method": "r²SCAN", "program": "dft", "energy_above_hull_meV_per_atom": 0, "magnetic_order": "none"}, "notes_on_the_results": {"notes": ["The conduction band comes within 0.02 eV of its bottom at Γ too.", "Two bands meet at the valence top, to within 5 meV."]}, "run_times": {"this_property": ["r²SCAN single point with band energies, 2 runs (14 atoms, 3×3×3 k-mesh): 10 s (bands at 1 k-point) and 20 s (bands at 32 k-points) on 4 vCPUs (Intel Xeon).", "r²SCAN single point with band energies, 5 runs (14 atoms, 3×3×3 k-mesh): from 15 s (bands at 164 k-points) to 63 s (bands at 320 k-points) on 16 vCPUs (Intel Xeon), summing to 3.0 min.", "BoltzTraP2, band interpolation and Boltzmann transport (14 atoms, 9 bands, 635 irreducible k-points): 18 s on 4 vCPUs (Intel Xeon).", "Together these used 51 vCPU-minutes."]}}